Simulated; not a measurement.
{"material": "Pm-3m BaSnO₃(100) on Pm-3m BaZrO₃(100)", "family": "junctions of semiconductors and insulators", "design": {"substrate": "BaZrO3", "film": "BaSnO3", "fit": 1}, "method": "One abrupt interface between two stoichiometric slabs in vacuum, at 0 K, with the film strained to the substrate. Indices are on the axes of each space group's standard setting. Each crystal was relaxed beforehand in r²SCAN+rVV10 in VASP. The learned potential PET-MAD ranked its faces and endings, and with D3 chose the arrangement, and but for magnetic metals and some other magnets set the film's thinning and inner displacements and each slab's far face, which DFT holds as they are. r²SCAN+rVV10 in our DFT code (PAW, 480 eV, dipole correction) relaxed up to 6 Å on each side of the interface, and the same atoms of each slab alone, for up to three pairs of endings. The values are those of the pair with the highest work of separation less the cost of its two cuts, which is the potential's less what the bare slabs gain in DFT. Band edges are those of the unstrained bulk crystals in HSE06, plus any spin–orbit shift from r²SCAN in VASP, lined up by the atoms' potentials in each slab's middle, and followed to the interface along any field there.", "check_against_measurements": {"summary": "The valence offsets were compared with published measurements on 103 pairs, whatever face was measured, and the conduction offsets on 40, many of them derived from measured gaps. They were 0.91 and 0.93 eV off (root mean square). Half of the valence offsets were within 0.38 eV, but 19 missed by over 1 eV, and the worst by 3.9 eV. Sorted afterwards, those with a face that is said to be made neutral by a partly filled plane, or with a warning of a field, did no better than predicting no change, and those with a gap of over 6 eV were about 1.2 eV off. The work and the dipole are unchecked. About a fifth of the library was added after this comparison: most of its magnets, ordered alloys and semimetals, every crystal of over 24 atoms, and those with Pr, Nd or a noble gas.", "properties": {"valence offset": {"bar": "missed, with a mean error in a change of 0.92 eV, against a bar of 0.35 and 1.76 for predicting no change", "least_change_taken_as_resolved": "0.95 eV"}, "conduction offset": {"bar": "missed, with a mean error in a change of 0.70 eV, against a bar of 0.35 and 1.42 for predicting no change", "least_change_taken_as_resolved": "0.95 eV"}}}, "warnings": ["Nothing tests how far the two crystals would react in time, or whether this interface could be grown. Other faces, endings or oxygen contents can give very different values."], "substrate": {"formula": "BaZrO3", "space_group": "Pm-3m", "lattice_lengths_A": [4.195, 4.195, 4.195], "face": "(100)", "cells_in_the_ending": 1, "outer_planes_before_relaxing": "BaO, ZrO₂ at 2.1 Å", "on_the_relaxed_bare_face": "each element's outermost atom lies at a depth of 0.0 Å for O, 0.1 Å for Ba and 2.0 Å for Zr", "hse06_gap_eV": 4.68, "r2scan_rvv10_gap_without_spin_orbit_coupling_eV": 3.74, "spin_orbit_coupling_included": true, "bare_ionisation_energy_eV": 4.86, "bare_electron_affinity_eV": 0.18}, "film": {"formula": "BaSnO3", "space_group": "Pm-3m", "lattice_lengths_A": [4.123, 4.123, 4.123], "face": "(100)", "cells_in_the_ending": 1, "outer_planes_before_relaxing": "SnO₂, BaO at 2.1 Å", "on_the_relaxed_bare_face": "each element's outermost atom lies at a depth of 0.0 Å for Sn, 0.0 Å for O and 2.0 Å for Ba", "note": "The lattice lengths are the unstrained crystal's, and the bare levels the strained film's.", "hse06_gap_eV": 2.58, "r2scan_rvv10_gap_without_spin_orbit_coupling_eV": 1.63, "spin_orbit_coupling_included": true, "bare_ionisation_energy_eV": 7.0, "bare_electron_affinity_eV": 4.42}, "fit": "1 cell of BaSnO₃(100) on 1 of BaZrO₃(100), with [001] along [010], in 17.6 Å² and 50 atoms; the film is strained by +1.7% and +1.7% in the plane and −0.8% along its normal", "values": {"valence_offset_eV": -0.25, "conduction_offset_eV": -2.35, "work_of_separation_J_per_m2": 3.11, "shortest_distance_across_A": 2.03, "interface_dipole_eV": 1.89, "alignment": "staggered (type II), with the lower conduction edge in BaSnO₃ and the higher valence edge in BaZrO₃"}, "standard_errors": {}, "definitions": {"valence_offset_eV": "The film's valence edge less the substrate's.", "conduction_offset_eV": "The film's conduction edge less the substrate's.", "work_of_separation_J_per_m2": "The energy to part the interface into two relaxed slabs, with the film still strained.", "shortest_distance_across_A": "The shortest distance between an atom of the substrate and one of the film.", "interface_dipole_eV": "How far joining raises the film's levels against the substrate's, from where a common vacuum level puts them."}, "search": ["the learned potential PET-MAD, with D3's dispersion, relaxed 32 placings of 4 pairs of endings, and has a work of separation of 3.19 J/m² for this one", "BaZrO₃ ends, before relaxing and in one cell of its face, in BaO, ZrO₂ at 2.1 Å", "BaSnO₃ ends, before relaxing and in one cell of its face, in SnO₂, BaO at 2.1 Å"], "other_endings": ["in the same DFT with BaZrO₃ ending in ZrO₂, BaO at 2.1 Å and BaSnO₃ ending in BaO, SnO₂ at 2.1 Å, which ranks 0.47 J/m² behind: valence offset −0.12 eV, conduction offset −2.22 eV, dipole −1.54 eV and work of separation 2.62 J/m², with a bare ionisation energy of 6.45 eV for BaZrO₃, a bare ionisation energy of 5.03 eV for BaSnO₃ and O–Zr nearest across (its joined cell's furthest atom, of Ba, moved 0.03 Å)", "in the same DFT with BaZrO₃ ending in ZrO₂, BaO at 2.1 Å, which ranks 0.76 J/m² behind: valence offset +0.14 eV, conduction offset −1.95 eV, dipole +0.70 eV and work of separation 2.34 J/m², with a bare ionisation energy of 6.45 eV for BaZrO₃ and Sn–O nearest across (its joined cell's furthest atom, of O, moved 0.30 Å)"], "bonding": "shortest distance across 2.03 Å (Sn–O, the film's atom first); contacts within 1.17 times their covalent radii and 0.7 Å of both atoms' shortest: Sn–O 5.7 per nm² at 2.03 Å, O–Ba 22.7 per nm² at 2.91 Å", "structure": {"cell_A": [[4.195, 0.0, 0.0], [0.0, 4.195, 0.0], [0.0, 0.0, 53.76]], "symbols": "Zr O O Ba O Zr O O Ba O Zr O O Ba O Zr O O Ba O Zr O O Ba O Ba O Sn O O Ba O Sn O O Ba O Sn O O Ba O Sn O O Ba O Sn O O", "substrate_atoms": 25, "positions_from_the_learned_potential_A": [[2.1, 2.09, 7.32], [0.0, 2.09, 7.29], [2.1, 4.19, 7.29], [4.19, 4.19, 9.22], [2.1, 2.1, 9.3], [2.1, 2.1, 11.42], [0.0, 2.09, 11.41], [2.1, 4.19, 11.41], [0.0, 0.0, 13.49], [2.1, 2.1, 13.49], [2.1, 2.1, 15.59], [0.0, 2.1, 15.59], [2.1, 0.0, 15.59], [0.0, 0.0, 17.69], [2.1, 2.1, 17.69], [2.1, 2.1, 19.79], [0.0, 2.1, 19.79], [2.1, 0.0, 19.79], [4.19, 0.01, 21.9], [2.1, 2.1, 21.87], [2.09, 2.1, 23.98], [0.0, 2.09, 23.93], [2.1, 0.0, 23.93], [4.19, 0.01, 26.09], [2.1, 2.1, 26.04], [4.19, 0.01, 46.32], [2.09, 2.11, 46.47], [2.1, 2.11, 44.45], [2.1, 0.01, 44.43], [4.19, 2.11, 44.43], [4.19, 0.01, 42.36], [2.1, 2.11, 42.4], [2.1, 2.11, 40.35], [2.1, 0.01, 40.35], [4.19, 2.11, 40.35], [4.19, 0.01, 38.31], [2.1, 2.11, 38.31], [2.1, 2.11, 36.26], [2.1, 0.01, 36.26], [4.19, 2.11, 36.26], [4.19, 0.01, 34.22], [2.1, 2.11, 34.22], [2.1, 2.11, 32.18], [2.1, 0.01, 32.16], [0.0, 2.1, 32.16], [4.19, 0.01, 30.16], [2.1, 2.11, 30.13], [2.1, 2.1, 28.1], [2.1, 0.01, 28.06], [4.19, 2.1, 28.06]], "relaxed_positions_A": [[2.1, 2.09, 7.32], [0.0, 2.09, 7.29], [2.1, 4.19, 7.29], [4.19, 4.19, 9.22], [2.1, 2.1, 9.3], [2.1, 2.1, 11.42], [0.0, 2.09, 11.41], [2.1, 4.19, 11.41], [0.0, 0.0, 13.49], [2.1, 2.1, 13.49], [2.1, 2.1, 15.59], [0.0, 2.1, 15.59], [2.1, 0.0, 15.59], [0.0, 0.0, 17.69], [2.1, 2.1, 17.69], [2.1, 2.1, 19.79], [0.0, 2.1, 19.79], [2.1, 0.0, 19.79], [4.19, 0.0, 21.88], [2.1, 2.1, 21.88], [2.1, 2.1, 23.97], [0.0, 2.1, 23.96], [2.1, 0.0, 23.96], [4.19, 0.0, 26.07], [2.1, 2.1, 26.07], [4.2, 0.0, 46.31], [2.09, 2.1, 46.47], [2.1, 2.1, 44.45], [2.1, 0.0, 44.42], [4.19, 2.1, 44.42], [4.19, 0.0, 42.36], [2.1, 2.1, 42.39], [2.1, 2.1, 40.35], [2.1, 0.0, 40.35], [4.19, 2.1, 40.35], [4.19, 0.0, 38.3], [2.1, 2.1, 38.3], [2.1, 2.1, 36.26], [2.1, 0.0, 36.26], [4.19, 2.1, 36.26], [4.19, 0.0, 34.21], [2.1, 2.1, 34.21], [2.1, 2.1, 32.17], [2.1, 0.0, 32.18], [-0.0, 2.1, 32.18], [4.19, 0.0, 30.14], [2.1, 2.1, 30.14], [2.1, 2.1, 28.1], [2.1, 0.0, 28.09], [4.19, 2.1, 28.09]], "largest_force_eV_per_A": 0.064}, "run_times": ["structure search with the learned potential PET-MAD and D3 (50 atoms): 107 s on 16 vCPUs (Intel Xeon).", "r²SCAN+rVV10 potentials and edges of a bulk crystal in our DFT code, 2 runs (5 atoms): 5 to 8 s each on 16 vCPUs (AMD EPYC).", "HSE06 band edges of a bulk crystal in our DFT code, 2 runs (5 atoms): 5 to 6 s each on 16 vCPUs (AMD EPYC).", "r²SCAN+rVV10 relaxation of a slab in our DFT code, 7 runs (25 to 50 atoms): 17 to 130 s each on 16 vCPUs (AMD EPYC).", "r²SCAN+rVV10 single point of a slab in our DFT code, 7 runs (25 to 50 atoms): 11 to 53 s each on 16 vCPUs (AMD EPYC)."]}